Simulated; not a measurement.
{"formula": "Ca2GaAl7", "space_group": "P4mm", "property": "plasma frequency and Fermi velocity", "method": {"name": "r²SCAN", "program": "The DFT code and BoltzTraP2 26.3.1", "known_error": "In our tests on 28 metals, its plasma frequencies missed the measured ones by 13% in the median and were mostly too high, most of all in the magnets Fe and FeSn, at 1.7 and 2.6 times the measured."}, "notes": ["BoltzTraP2 interpolated the bands from 4301 irreducible k-points. The sums over the Fermi surface are at 300 K, without spin–orbit coupling. The plasma frequency is Drude's, unscreened. All electrons are taken to have one mean free path λ, which isn't calculated. Correlations that make electrons heavier are left out."], "values": {"plasma_frequency_eV": 4.31, "rms_fermi_velocity_1e5_m_per_s": 7.26, "resistivity_times_mean_free_path_1e-16_ohm_m2": 21.0, "lowest_plasma_frequency_eV": 2.72, "highest_plasma_frequency_eV": 4.91, "resistivity_times_mean_free_path_along_best_axis_1e-16_ohm_m2": 16.8, "resistivity_times_mean_free_path_along_worst_axis_1e-16_ohm_m2": 41.9}, "structure": {"cell": {"a": 4.312, "c": 11.108}, "sites": [["Ca", "1a", 0, 0, 0], ["Ca", "1b", 0.5, 0.5, 0.5009], ["Ga", "1a", 0, 0, 0.612], ["Al", "1a", 0, 0, 0.3884], ["Al", "1b", 0.5, 0.5, 0.1127], ["Al", "1b", 0.5, 0.5, 0.8831], ["Al", "2c", 0.5, 0, 0.2505], ["Al", "2c", 0.5, 0, 0.7453]], "relaxed_in": "r²SCAN", "starting_structure": "a guess, made by putting other elements into another crystal's structure, and relaxing or resizing it with learned potentials"}, "ground_state": {"method": "r²SCAN", "program": "dft", "energy_above_hull_meV_per_atom": 0, "magnetic_order": "none"}, "notes_on_the_results": {"notes": ["The plasma frequency is 4.91 eV in the ab plane and 2.72 along c, with a root mean square of 4.31. On their own k-mesh, these sums have 0.28 states per eV and atom at the Fermi level.", "The resistivity times λ is 16.8 × 10⁻¹⁶ Ω m² in the ab plane and 41.9 along c, with a harmonic mean of 21.0."]}, "run_times": {"this_property": ["r²SCAN single point with band energies (10 atoms, 256 k-points, bands at 50 k-points): 22 s on 4 vCPUs (AMD EPYC).", "r²SCAN single point with band energies, 11 runs (10 atoms, 256 k-points): from 8 s (bands at 105 k-points) to 41 s (bands at 2,150 k-points) on 16 vCPUs (AMD EPYC), summing to 3.5 min.", "BoltzTraP2, band interpolation and Boltzmann transport, 5 runs (10 atoms, 5 bands): from 6 s (50 irreducible k-points) to 23 s (1,632 irreducible k-points) on 4 vCPUs (Intel Xeon), summing to 56 s.", "BoltzTraP2, band interpolation and Boltzmann transport (10 atoms, 5 bands, 4,301 irreducible k-points): 2.1 min on 32 vCPUs (AMD EPYC).", "Together these used 2.2 vCPU-hours."]}}